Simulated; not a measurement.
{"formula": "RbCuS4", "space_group": "P2_12_12_1", "property": "orbital make-up of the electronic states", "method": {"name": "r²SCAN, with Löwdin's projections of the states", "program": "our DFT code", "known_error": "In our tests on 61 crystals, our DFT code and VASP agreed within 0.05 eV on a centre and 1 point on a share nine times in ten, but another choice of orbitals often changes a share by 10 to 60% of itself, and typically moves a centre by 0.1 eV, or by 0.3 for an early metal's d and 0.7 for a metal's p."}, "notes": ["Our DFT code projects the states on free atoms' orbitals, made orthogonal by Löwdin's method, and our own script averages over energy, so counts and shares are approximate.", "A shell's centre is the mean energy of the middle 80% of its filled states, over all its element's atoms, and its marks are the means around their 10% and 90% points. Its count includes its share of the bonds, so a formally empty shell has one too.", "Energies are from the valence-band top, and states are counted down to −12 eV, or −17 for Rb 4p and S 3p. A shell may have gaps between its marks, so its centre is a mean and needn't be a level. Weight in a distant band can pull a mark far out, and the centre too.", "The shares of the highest filled and the lowest empty state are means over any states that are degenerate with them. Those within 0.3 eV can differ, since a flatter band nearby can outweigh that state.", "The rest of the states lies in shells that aren't named, such as most elements' outer s, or in no orbital, as between the atoms. Most metals' empty p shells aren't projected on, so their neighbours' counts and shares take in part of that weight.", "These states are calculated without spin–orbit coupling, which would split Rb 4p.", "The remaining notes are on the crystal's structure and ground state.", "r²SCAN puts Cu's and Ag's filled d levels too high, so such a compound's gap is typically 0.6 to 1.1 eV too narrow, and can close."], "structure": {"cell": {"a": 5.226, "b": 8.646, "c": 13.073}, "sites": [["Rb", "4a", 0.174, 0.0746, 0.3419], ["Cu", "4a", 0.0261, 0.145, 0.0669], ["S", "4a", 0.0556, 0.5691, 0.9187], ["S", "4a", 0.1419, 0.3584, 0.8429], ["S", "4a", 0.1251, 0.7026, 0.5948], ["S", "4a", 0.1709, 0.902, 0.1054]], "relaxed_in": "r²SCAN", "starting_structure": "a guess, made by putting other elements into another crystal's structure, and relaxing or resizing it with learned potentials"}, "values": {"filled_shells": {"Rb 4p": {"electrons_per_atom": 6.0, "centre_eV": -11.03, "lower_mark_eV": -11.2, "upper_mark_eV": -10.8}, "Cu 3d": {"electrons_per_atom": 9.7, "centre_eV": -1.86, "lower_mark_eV": -3.6, "upper_mark_eV": -0.6}, "S 3p": {"electrons_per_atom": 4.4, "centre_eV": -3.76, "lower_mark_eV": -7.9, "upper_mark_eV": -0.6}}, "shares_within_0.3_eV_of_the_valence_band_top_percent": {"S 3p": 64, "Cu 3d": 30, "the rest": 5}, "shares_within_0.3_eV_of_the_conduction_band_bottom_percent": {"S 3p": 73, "Cu 3d": 4, "the rest": 23}, "shares_of_the_highest_filled_state_percent": {"S 3p": 65, "Cu 3d": 30, "the rest": 5}, "shares_of_the_lowest_empty_state_percent": {"S 3p": 69, "Cu 3d": 6, "the rest": 24}}, "ground_state": {"method": "r²SCAN", "program": "our DFT code", "energy_above_hull_meV_per_atom": 0, "magnetic_order": "none"}, "notes_on_the_results": {"notes": ["The highest energy at which Rb 4p holds most of the states is −10.91 eV, and the next band begins 0.25 eV above that."]}, "run_times": {"this_property": ["Our DFT code, r²SCAN single point with density of states (24 atoms, 45 k-points, 385-point k-mesh for the density of states): 2.3 min on 16 vCPUs (Intel Xeon)."]}}